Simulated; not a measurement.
{"material": "F-43m BAs(110) on P2₁/m HfSe₃(001)", "family": "junctions of semiconductors and insulators", "design": {"substrate": "HfSe3", "film": "BAs", "fit": 1}, "method": "One abrupt interface between two stoichiometric slabs in vacuum, at 0 K, with the film strained to the substrate. Indices are on the axes of each space group's standard setting. Each crystal was relaxed beforehand in r²SCAN+rVV10 in VASP. The learned potential PET-MAD ranked its faces and endings, and with D3 chose the arrangement, and but for magnetic metals and some other magnets set the film's thinning and inner displacements and each slab's far face, which DFT holds as they are. r²SCAN+rVV10 in our DFT code (PAW, 480 eV, dipole correction) relaxed up to 6 Å on each side of the interface, and the same atoms of each slab alone, for up to three pairs of endings. The values are those of the pair with the highest work of separation less the cost of its two cuts, which is the potential's less what the bare slabs gain in DFT. Band edges are those of the unstrained bulk crystals in HSE06, plus any spin–orbit shift from r²SCAN in VASP, lined up by the atoms' potentials in each slab's middle, and followed to the interface along any field there.", "check_against_measurements": {"summary": "The valence offsets were compared with published measurements on 103 pairs, whatever face was measured, and the conduction offsets on 40, many of them derived from measured gaps. They were 0.91 and 0.93 eV off (root mean square). Half of the valence offsets were within 0.38 eV, but 19 missed by over 1 eV, and the worst by 3.9 eV. Sorted afterwards, those with a face that is said to be made neutral by a partly filled plane, or with a warning of a field, did no better than predicting no change, and those with a gap of over 6 eV were about 1.2 eV off. The work and the dipole are unchecked. About a fifth of the library was added after this comparison: most of its magnets, ordered alloys and semimetals, every crystal of over 24 atoms, and those with Pr, Nd or a noble gas.", "properties": {"valence offset": {"bar": "missed, with a mean error in a change of 0.92 eV, against a bar of 0.35 and 1.76 for predicting no change", "least_change_taken_as_resolved": "0.95 eV"}, "conduction offset": {"bar": "missed, with a mean error in a change of 0.70 eV, against a bar of 0.35 and 1.42 for predicting no change", "least_change_taken_as_resolved": "0.95 eV"}}}, "known_limit": "Our DFT code often warns that a k-mesh, which is shifted off Γ, lacks the crystal's symmetry. For 107 bulk crystals with that warning, the HSE06 gaps were within 0.1 eV of VASP's. Its effect on the slabs is untested.", "warnings": ["Nothing tests how far the two crystals would react in time, or whether this interface could be grown. Other faces, endings or oxygen contents can give very different values."], "caution": "Some of these results are doubtful; see the notes after them.", "substrate": {"formula": "HfSe3", "space_group": "P2_1/m", "lattice_lengths_A": [5.377, 3.723, 9.495], "face": "(001)", "cells_in_the_ending": 1, "outer_planes_before_relaxing": "Se₂, Hf at 1.6 Å, Se at 2.6 Å", "on_the_relaxed_bare_face": "each element's outermost atom lies at a depth of 0.0 Å for Se and 1.6 Å for Hf", "hse06_gap_eV": 0.83, "r2scan_rvv10_gap_without_spin_orbit_coupling_eV": 0.45, "spin_orbit_coupling_included": true, "bare_ionisation_energy_eV": 5.62, "bare_electron_affinity_eV": 4.79}, "film": {"formula": "BAs", "space_group": "F-43m", "lattice_lengths_A": [4.78, 4.78, 4.78], "face": "(110)", "cells_in_the_ending": 1, "outer_planes_before_relaxing": "BAs, BAs at 1.7 Å", "on_the_relaxed_bare_face": "each element's outermost atom lies at a depth of 0.0 Å for As and 0.6 Å for B", "note": "The lattice lengths are the unstrained crystal's, and the bare levels the strained film's.", "hse06_gap_eV": 1.75, "r2scan_rvv10_gap_without_spin_orbit_coupling_eV": 1.34, "spin_orbit_coupling_included": true, "bare_ionisation_energy_eV": 5.21, "bare_electron_affinity_eV": 3.46}, "fit": "4 cells of BAs(110) on 3 of HfSe₃(001), with [1-10] along [1-10], in 60.1 Å² and 184 atoms; the film is strained by −2.6% and −4.6% in the plane and +1.4% along its normal", "values": {"valence_offset_eV": 0.25, "conduction_offset_eV": 1.18, "work_of_separation_J_per_m2": 0.27, "shortest_distance_across_A": 3.47, "interface_dipole_eV": -0.16, "alignment": "staggered (type II), with the lower conduction edge in HfSe₃ and the higher valence edge in BAs"}, "standard_errors": {"valence_offset_eV": 0.2, "conduction_offset_eV": 0.2, "interface_dipole_eV": 0.2}, "definitions": {"valence_offset_eV": "The film's valence edge less the substrate's.", "conduction_offset_eV": "The film's conduction edge less the substrate's.", "work_of_separation_J_per_m2": "The energy to part the interface into two relaxed slabs, with the film still strained.", "shortest_distance_across_A": "The shortest distance between an atom of the substrate and one of the film.", "interface_dipole_eV": "How far joining raises the film's levels against the substrate's, from where a common vacuum level puts them.", "standard_errors": "Rough allowances for tied endings, a field in a slab, charge in r²SCAN's bands or a semimetal's gap on the k-mesh. They aren't statistical, and leave out the method's own error."}, "search": ["the learned potential PET-MAD, with D3's dispersion, relaxed 32 placings, and has a work of separation of 0.30 J/m² for this one", "HfSe₃ ends, before relaxing and in one cell of its face, in Se₂, Hf at 1.6 Å, Se at 2.6 Å", "BAs ends, before relaxing and in one cell of its face, in BAs, BAs at 1.7 Å"], "other_endings": [], "bonding": "shortest distance across 3.47 Å (As–Se, the film's atom first); contacts within 1.17 times their covalent radii and 0.7 Å of both atoms' shortest: none", "structure": {"cell_A": [[3.723, 5.377, 0.0], [-7.446, 5.377, 0.0], [0.0, 0.0, 64.8]], "symbols": "Se Se Hf Se Se Hf Se Se Se Se Hf Se Se Hf Se Se Se Se Hf Se Se Hf Se Se Se Se Hf Se Se Hf Se Se Se Se Hf Se Se Hf Se Se Se Se Hf Se Se Hf Se Se Se Se Hf Se Se Hf Se Se Se Se Hf Se Se Hf Se Se Se Se Hf Se Se Hf Se Se B As B As B As B As B As B As B As B As B As B As B As B As B As B As B As B As B As B As B As B As B As B As B As B As B As B As B As B As B As B As B As B As B As B As B As B As B As B As B As B As B As B As B As B As B As B As B As B As B As B As B As B As B As B As B As B As", "substrate_atoms": 72, "positions_from_the_learned_potential_A": [[-6.51, 5.16, 6.87], [-2.8, 7.52, 6.89], [-0.93, 6.34, 8.49], [-4.65, 3.65, 9.48], [-2.79, 6.33, 10.46], [-2.79, 9.02, 11.45], [-0.93, 7.83, 13.05], [-4.65, 4.82, 13.08], [-2.79, 6.39, 16.29], [-2.79, 8.75, 16.32], [-0.93, 7.56, 17.92], [-4.65, 4.88, 18.9], [-2.79, 7.56, 19.89], [-6.52, 4.88, 20.87], [-4.65, 3.68, 22.46], [-0.93, 6.05, 22.5], [-2.79, 7.62, 25.71], [-2.79, 9.99, 25.74], [-4.65, 3.42, 27.34], [-0.94, 6.1, 28.32], [-2.79, 8.79, 29.31], [-2.79, 6.1, 30.3], [-4.67, 4.91, 31.87], [-0.92, 7.28, 31.9], [0.93, 5.16, 6.87], [0.92, 2.14, 6.89], [-4.66, 6.34, 8.49], [-4.65, 9.03, 9.48], [-6.52, 6.33, 10.46], [0.93, 3.65, 11.45], [-4.65, 7.83, 13.05], [2.79, 4.82, 13.08], [-6.52, 6.39, 16.29], [0.93, 3.38, 16.32], [-4.65, 7.56, 17.92], [2.79, 4.88, 18.9], [0.93, 2.18, 19.89], [0.93, 4.88, 20.87], [-4.65, 9.06, 22.46], [-4.65, 6.05, 22.5], [0.93, 2.24, 25.71], [0.93, 4.61, 25.74], [-4.65, 8.79, 27.34], [-4.64, 6.11, 28.32], [0.93, 3.41, 29.3], [-6.51, 6.11, 30.28], [2.8, 4.93, 31.88], [-4.66, 7.26, 31.95], [-2.79, 5.16, 6.87], [-2.8, 2.14, 6.89], [-0.93, 0.96, 8.49], [-0.93, 3.65, 9.48], [0.93, 6.33, 10.46], [-2.79, 3.65, 11.45], [-0.93, 2.45, 13.05], [-0.93, 4.82, 13.08], [0.93, 6.39, 16.29], [-2.79, 3.38, 16.32], [-0.93, 2.18, 17.92], [-0.93, 4.88, 18.9], [-2.79, 2.18, 19.89], [-2.79, 4.88, 20.87], [-0.93, 3.68, 22.46], [2.79, 6.05, 22.5], [-2.79, 2.24, 25.71], [-2.79, 4.61, 25.74], [-0.93, 3.42, 27.34], [-0.93, 0.73, 28.31], [-2.79, 3.41, 29.3], [0.93, 6.1, 30.28], [-0.93, 4.92, 31.92], [-0.94, 1.91, 31.86], [-3.27, 3.11, 57.35], [-1.53, 3.88, 57.93], [-4.47, 5.95, 56.02], [-4.44, 3.93, 55.98], [-3.54, 3.27, 54.25], [-1.65, 3.93, 54.28], [-0.75, 3.27, 52.56], [-4.44, 3.94, 52.56], [-3.54, 3.27, 50.85], [-1.65, 3.94, 50.85], [-0.75, 3.27, 49.13], [-4.44, 3.94, 49.13], [-3.54, 3.27, 47.42], [-1.65, 3.94, 47.42], [-4.47, 5.96, 45.7], [-4.44, 3.94, 45.7], [-3.54, 3.27, 43.99], [-1.65, 3.94, 43.99], [-0.75, 3.27, 42.28], [-4.44, 3.94, 42.28], [-3.54, 3.27, 40.56], [-1.65, 3.94, 40.56], [-0.74, 3.27, 38.87], [-4.44, 3.94, 38.84], [-3.53, 3.27, 37.11], [-1.64, 3.94, 37.14], [-0.48, 3.11, 35.76], [-4.31, 3.88, 35.2], [-7.0, 5.8, 57.35], [-5.25, 6.57, 57.93], [-0.74, 3.26, 56.02], [-0.72, 1.25, 55.98], [0.18, 0.58, 54.25], [-5.37, 6.62, 54.28], [-4.47, 5.96, 52.56], [-0.72, 1.25, 52.56], [0.19, 0.58, 50.85], [-5.37, 6.63, 50.85], [-4.47, 5.96, 49.13], [-0.72, 1.25, 49.13], [0.19, 0.58, 47.42], [-5.37, 6.63, 47.42], [-0.75, 3.27, 45.7], [-0.72, 1.25, 45.7], [0.19, 0.58, 43.99], [-5.37, 6.63, 43.99], [-4.47, 5.96, 42.28], [-0.72, 1.25, 42.28], [0.19, 0.58, 40.56], [-5.37, 6.63, 40.56], [-4.46, 5.96, 38.87], [-0.71, 1.25, 38.85], [0.19, 0.58, 37.12], [-5.37, 6.62, 37.14], [-4.21, 5.8, 35.76], [-0.58, 1.19, 35.22], [-1.41, 5.8, 57.35], [0.33, 6.57, 57.93], [-2.61, 8.64, 56.02], [-2.58, 6.62, 55.98], [-1.68, 5.96, 54.25], [0.22, 6.62, 54.28], [1.12, 5.96, 52.56], [-2.58, 6.63, 52.56], [-1.68, 5.96, 50.85], [0.21, 6.63, 50.85], [1.12, 5.96, 49.13], [-2.58, 6.63, 49.13], [-1.68, 5.96, 47.42], [0.21, 6.63, 47.42], [-2.61, 8.65, 45.7], [-2.58, 6.63, 45.7], [-1.68, 5.96, 43.99], [0.21, 6.63, 43.99], [1.12, 5.96, 42.28], [-2.58, 6.63, 42.28], [-1.68, 5.96, 40.56], [0.21, 6.63, 40.56], [1.12, 5.96, 38.87], [-2.57, 6.62, 38.84], [-1.67, 5.96, 37.1], [0.22, 6.63, 37.13], [1.39, 5.8, 35.75], [-2.47, 6.57, 35.2], [-5.13, 8.49, 57.35], [-3.39, 9.26, 57.93], [1.12, 5.95, 56.02], [1.14, 3.93, 55.98], [2.05, 3.27, 54.25], [-3.51, 9.31, 54.28], [-2.61, 8.65, 52.56], [1.14, 3.94, 52.56], [2.05, 3.27, 50.85], [-3.51, 9.31, 50.85], [-2.61, 8.65, 49.13], [1.14, 3.94, 49.13], [2.05, 3.27, 47.42], [-3.51, 9.31, 47.42], [1.12, 5.96, 45.7], [1.14, 3.94, 45.7], [2.05, 3.27, 43.99], [-3.51, 9.31, 43.99], [-2.61, 8.65, 42.28], [1.14, 3.94, 42.28], [2.05, 3.27, 40.56], [-3.51, 9.31, 40.56], [-2.61, 8.64, 38.87], [1.15, 3.93, 38.84], [2.05, 3.27, 37.1], [-3.5, 9.31, 37.14], [-2.34, 8.49, 35.75], [1.26, 3.88, 35.18]], "relaxed_positions_A": [[-6.51, 5.16, 6.87], [-2.8, 7.52, 6.89], [-0.93, 6.34, 8.49], [-4.65, 3.65, 9.48], [-2.79, 6.33, 10.46], [-2.79, 9.02, 11.45], [-0.93, 7.83, 13.05], [-4.65, 4.82, 13.08], [-2.79, 6.39, 16.29], [-2.79, 8.75, 16.32], [-0.93, 7.56, 17.92], [-4.65, 4.88, 18.9], [-2.79, 7.56, 19.89], [-6.52, 4.88, 20.87], [-4.65, 3.68, 22.46], [-0.93, 6.05, 22.5], [-2.79, 7.62, 25.71], [-2.79, 9.99, 25.74], [-4.65, 3.42, 27.34], [-0.93, 6.1, 28.31], [-2.79, 8.79, 29.3], [-2.79, 6.11, 30.28], [-4.66, 4.92, 31.86], [-0.92, 7.29, 31.88], [0.93, 5.16, 6.87], [0.92, 2.14, 6.89], [-4.66, 6.34, 8.49], [-4.65, 9.03, 9.48], [-6.52, 6.33, 10.46], [0.93, 3.65, 11.45], [-4.65, 7.83, 13.05], [2.79, 4.82, 13.08], [-6.52, 6.39, 16.29], [0.93, 3.38, 16.32], [-4.65, 7.56, 17.92], [2.79, 4.88, 18.9], [0.93, 2.18, 19.89], [0.93, 4.88, 20.87], [-4.65, 9.06, 22.46], [-4.65, 6.05, 22.5], [0.93, 2.24, 25.71], [0.93, 4.61, 25.74], [-4.65, 8.79, 27.34], [-4.65, 6.11, 28.31], [0.93, 3.42, 29.3], [-6.51, 6.12, 30.27], [2.81, 4.93, 31.87], [-4.65, 7.28, 31.93], [-2.79, 5.16, 6.87], [-2.8, 2.14, 6.89], [-0.93, 0.96, 8.49], [-0.93, 3.65, 9.48], [0.93, 6.33, 10.46], [-2.79, 3.65, 11.45], [-0.93, 2.45, 13.05], [-0.93, 4.82, 13.08], [0.93, 6.39, 16.29], [-2.79, 3.38, 16.32], [-0.93, 2.18, 17.92], [-0.93, 4.88, 18.9], [-2.79, 2.18, 19.89], [-2.79, 4.88, 20.87], [-0.93, 3.68, 22.46], [2.79, 6.05, 22.5], [-2.79, 2.24, 25.71], [-2.79, 4.61, 25.74], [-0.93, 3.42, 27.34], [-0.93, 0.73, 28.3], [-2.79, 3.42, 29.3], [0.93, 6.1, 30.27], [-0.93, 4.93, 31.92], [-0.94, 1.92, 31.86], [-3.28, 3.11, 57.38], [-1.54, 3.88, 57.95], [-4.47, 5.95, 56.04], [-4.45, 3.93, 56.0], [-3.55, 3.27, 54.28], [-1.65, 3.93, 54.3], [-0.75, 3.27, 52.58], [-4.45, 3.94, 52.58], [-3.55, 3.27, 50.87], [-1.66, 3.94, 50.87], [-0.75, 3.27, 49.16], [-4.45, 3.94, 49.16], [-3.55, 3.27, 47.44], [-1.66, 3.94, 47.44], [-4.48, 5.96, 45.73], [-4.45, 3.94, 45.73], [-3.55, 3.27, 44.01], [-1.66, 3.94, 44.01], [-0.75, 3.27, 42.3], [-4.45, 3.94, 42.3], [-3.55, 3.27, 40.59], [-1.66, 3.94, 40.59], [-0.75, 3.27, 38.89], [-4.44, 3.93, 38.86], [-3.54, 3.26, 37.14], [-1.65, 3.93, 37.16], [-0.48, 3.11, 35.78], [-4.3, 3.86, 35.21], [-7.0, 5.8, 57.38], [-5.26, 6.57, 57.95], [-0.75, 3.26, 56.04], [-0.72, 1.24, 56.0], [0.18, 0.58, 54.28], [-5.38, 6.62, 54.3], [-4.48, 5.96, 52.58], [-0.73, 1.25, 52.58], [0.18, 0.58, 50.87], [-5.38, 6.62, 50.87], [-4.48, 5.96, 49.16], [-0.73, 1.25, 49.16], [0.18, 0.58, 47.44], [-5.38, 6.62, 47.44], [-0.75, 3.27, 45.73], [-0.73, 1.25, 45.73], [0.18, 0.58, 44.01], [-5.38, 6.62, 44.01], [-4.48, 5.96, 42.3], [-0.73, 1.25, 42.3], [0.18, 0.58, 40.59], [-5.38, 6.62, 40.59], [-4.47, 5.95, 38.89], [-0.72, 1.24, 38.86], [0.18, 0.57, 37.15], [-5.37, 6.62, 37.16], [-4.2, 5.79, 35.78], [-0.57, 1.18, 35.23], [-1.42, 5.8, 57.38], [0.33, 6.57, 57.95], [-2.61, 8.64, 56.04], [-2.59, 6.62, 56.0], [-1.68, 5.96, 54.28], [0.21, 6.62, 54.3], [1.11, 5.96, 52.58], [-2.59, 6.62, 52.58], [-1.68, 5.96, 50.87], [0.2, 6.62, 50.87], [1.11, 5.96, 49.16], [-2.59, 6.62, 49.16], [-1.68, 5.96, 47.44], [0.2, 6.62, 47.44], [-2.61, 8.65, 45.73], [-2.59, 6.62, 45.73], [-1.68, 5.96, 44.01], [0.2, 6.62, 44.01], [1.11, 5.96, 42.3], [-2.59, 6.62, 42.3], [-1.68, 5.96, 40.59], [0.2, 6.62, 40.59], [1.11, 5.95, 38.89], [-2.58, 6.62, 38.86], [-1.68, 5.95, 37.13], [0.22, 6.62, 37.16], [1.39, 5.79, 35.77], [-2.45, 6.56, 35.2], [-5.14, 8.48, 57.38], [-3.4, 9.25, 57.95], [1.11, 5.95, 56.04], [1.14, 3.93, 56.0], [2.04, 3.27, 54.28], [-3.52, 9.31, 54.3], [-2.61, 8.65, 52.58], [1.14, 3.94, 52.58], [2.04, 3.27, 50.87], [-3.52, 9.31, 50.87], [-2.61, 8.65, 49.16], [1.14, 3.94, 49.16], [2.04, 3.27, 47.44], [-3.52, 9.31, 47.44], [1.11, 5.96, 45.73], [1.14, 3.94, 45.73], [2.04, 3.27, 44.01], [-3.52, 9.31, 44.01], [-2.61, 8.65, 42.3], [1.14, 3.94, 42.3], [2.04, 3.27, 40.59], [-3.52, 9.31, 40.59], [-2.61, 8.64, 38.89], [1.14, 3.93, 38.86], [2.04, 3.26, 37.13], [-3.51, 9.31, 37.16], [-2.33, 8.48, 35.78], [1.27, 3.87, 35.19]], "largest_force_eV_per_A": 0.035}, "notes_on_the_results": {"warnings": ["Alone, the slab of BAs has states deep in its gap, as a face that isn't fully reconstructed does. Its bare levels, the dipole and the work may therefore be far from a real surface's, and so may the line-up where the crystals hardly bond.", "In r²SCAN's narrower gaps the two crystals' bands overlap, so charge that passes between them may make the offsets too small."]}, "run_times": ["structure search with the learned potential PET-MAD and D3 (184 atoms): 398 s on 16 vCPUs (AMD EPYC).", "r²SCAN+rVV10 potentials and edges of a bulk crystal in our DFT code, 2 runs (2 to 8 atoms): 4 to 6 s each on 16 vCPUs (AMD EPYC).", "HSE06 band edges of a bulk crystal in our DFT code, 2 runs (2 to 8 atoms): 8 to 15 s each on 16 vCPUs (AMD EPYC, Intel Xeon).", "r²SCAN+rVV10 relaxation of a slab in our DFT code, 3 runs (72 to 184 atoms): 156 to 514 s each on 16 vCPUs (AMD EPYC, Intel Xeon).", "r²SCAN+rVV10 single point of a slab in our DFT code, 3 runs (72 to 184 atoms): 36 to 257 s each on 16 vCPUs (AMD EPYC, Intel Xeon)."]}